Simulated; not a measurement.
{"formula": "BaPd2O3", "space_group": "I4_1/amd", "property": "Bader charges", "method": {"name": "r²SCAN, with Bader's analysis of the density", "program": "our DFT code", "known_error": "In our tests on over 100 crystals, our DFT code's and VASP's mean charges of an element differed by 0.01 e in the median, and by about 0.3 e at most, in perchlorates, where our DFT code's match a calculation with all the electrons."}, "notes": ["Sites are numbered by element in the order of the structure's list, and are given only where an element's atoms differ by 0.05 e or more.", "A Bader charge is not an oxidation state: in a salt it's usually smaller, and in an alloy it also counts how the atoms share the space.", "Our own script averages the atoms' charges, and gives any maximum of the density on a bond between two like atoms of a non-metal or metalloid to those atoms.", "The remaining notes are on the crystal's structure and ground state.", "In our tests on compounds of Rh, Ir, Pd, Pt or Au with oxygen or a halogen, the gap in r²SCAN was typically 30 to 50% narrower than HSE06's, which may itself be too wide."], "structure": {"origin_choice": 2, "cell": {"a": 5.927, "c": 10.767}, "sites": [["Ba", "4a", 0, 0.75, 0.125], ["Pd", "8d", 0, 0, 0.5], ["O", "4b", 0, 0.25, 0.375], ["O", "8e", 0, 0.25, 0.1212]], "relaxed_in": "r²SCAN", "starting_structure": "a guess, made by putting other elements into another crystal's structure, and relaxing or resizing it with learned potentials"}, "values": {"mean_charges_e": {"Ba": 1.55, "Pd": 0.81, "O": -1.05}, "charges_of_unlike_sites_e": {"O1": -0.92, "O2": -1.12}, "mean_basin_volumes_Å3": {"Ba": 24.5, "Pd": 16.9, "O": 12.0}}, "ground_state": {"method": "r²SCAN", "program": "our DFT code", "energy_above_hull_meV_per_atom": 9, "magnetic_order": "none"}, "notes_on_the_results": {"notes": ["The remaining notes are on the crystal's structure and ground state.", "The crystal's relaxation began in space group P4_12_12 with 24 atoms in the primitive cell, and ended within 0.03 Å of the higher symmetry of space group I4_1/amd."]}, "run_times": {"this_property": ["Our DFT code, r²SCAN single point with Bader charges (12 atoms, 200 k-points): 27 s on 4 vCPUs (Intel Xeon)."]}}